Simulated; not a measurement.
{"series": "Adsorption of AlMe3 on AlN(0001)", "what_changes": "how the surface is ended", "about": "These values are gathered from the members' own records, and the series may have further members that aren't given here. A pair of members is compared in the methods that have both. The methods disagree on it if two put it in opposite orders, each by more than any stated margin, and it's otherwise too close to tell if one is within that margin. Signs are counted likewise. A percentage is null where the mean size is within the margin. Agreement between methods doesn't show that they're right.", "quantities": [{"quantity": "adsorption energy, in eV", "methods_and_checks": ["Plane-wave PAW DFT, with one adsorbate in a periodic slab's cell. A learned potential proposed the poses, r²SCAN+rVV10 relaxed the best, and the other functionals took its lowest structure, which they relaxed again on metals and left as it was elsewhere, so another form may be lower in them. Each value is for the lowest structure found in which the adsorbate stays whole, counted from the clean slab and the free adsorbate, and is negative for binding. A member that reacted in every start, or in effect in its lowest structure, is missing. Reactions weren't searched for and no barrier was calculated, so a member with no remark on a lower product may be only metastable too. Members can also differ in their cell, as each one's coverage shows, and unlike surfaces in their slab's thickness and in how fully they're ended."], "members": [{"member": "AlN(0001), with three F for every four top Al atoms", "note": "1.0 per nm²; Al bonded to the surface's F at 1.79 Å, with 6 Al–F bonds of the slab opened; counted from the monomer, though its vapour can be largely dimers; its class is unchecked against measurements", "r²SCAN+rVV10": -3.49, "rev-vdW-DF2": -2.86, "RPBE-D3": -2.95, "HSE06-D3": -3.61, "ωB97M-V": -3.21}, {"member": "AlN(0001), with NH₂ on three in four of the top Al atoms and NH₃ on the rest", "note": "1.0 per nm²; Al bonded to the surface's N at 2.09 Å; counted from the monomer, though its vapour can be largely dimers; its class is unchecked against measurements", "r²SCAN+rVV10": -1.17, "rev-vdW-DF2": -0.94, "RPBE-D3": -1.02, "HSE06-D3": -1.2, "ωB97M-V": -1.17}, {"member": "AlN(0001), with OH on three in four of the top Al atoms and H₂O on the rest", "note": "1.0 per nm²; Al bonded to the surface's O at 1.93 Å; counted from a metastable form of the clean slab; counted from the monomer, though its vapour can be largely dimers; its class is unchecked against measurements", "r²SCAN+rVV10": -1.38, "rev-vdW-DF2": -1.15, "RPBE-D3": -1.01, "HSE06-D3": -1.39, "ωB97M-V": -1.3}], "agreement": {"margin": 0.05, "all methods": {"on_each_member's_sign": {"agree": 3, "disagree": 0}, "on_each_pair's_order": {"agree": 2, "disagree": 0, "too_close_to_tell": 1}}, "rev-vdW-DF2 against r²SCAN+rVV10": {"on_each_member's_sign": {"agree": 3, "disagree": 0}, "on_each_pair's_order": {"agree": 3, "disagree": 0}, "mean_difference": 0.363, "mean_absolute_difference_as_percent_of_the_mean_size": 18.0, "mean_absolute_difference_in_changes_between_members_as_percent_of_their_mean_size": 17.2}, "RPBE-D3 against r²SCAN+rVV10": {"on_each_member's_sign": {"agree": 3, "disagree": 0}, "on_each_pair's_order": {"agree": 2, "disagree": 0, "too_close_to_tell": 1}, "mean_difference": 0.353, "mean_absolute_difference_as_percent_of_the_mean_size": 17.5, "mean_absolute_difference_in_changes_between_members_as_percent_of_their_mean_size": 16.8}, "HSE06-D3 against r²SCAN+rVV10": {"on_each_member's_sign": {"agree": 3, "disagree": 0}, "on_each_pair's_order": {"agree": 3, "disagree": 0}, "mean_difference": -0.0533, "mean_absolute_difference_as_percent_of_the_mean_size": 2.6, "mean_absolute_difference_in_changes_between_members_as_percent_of_their_mean_size": 4.7}, "ωB97M-V against r²SCAN+rVV10": {"on_each_member's_sign": {"agree": 3, "disagree": 0}, "on_each_pair's_order": {"agree": 3, "disagree": 0}, "mean_difference": 0.12, "mean_absolute_difference_as_percent_of_the_mean_size": 6.0, "mean_absolute_difference_in_changes_between_members_as_percent_of_their_mean_size": 12.1}}}]}